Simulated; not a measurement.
{"formula": "Ac3PtO6", "space_group": "P2/m", "property": "Bader charges", "method": {"name": "r²SCAN, with Bader's analysis of the density", "program": "our DFT code", "known_error": "In our tests on over 100 crystals, our DFT code's and VASP's mean charges of an element differed by 0.01 e in the median, and by about 0.3 e at most, in perchlorates, where our DFT code's match a calculation with all the electrons."}, "notes": ["Sites are numbered by element in the order of the structure's list, and are given only where an element's atoms differ by 0.05 e or more.", "A Bader charge is not an oxidation state: in a salt it's usually smaller, and in an alloy it also counts how the atoms share the space.", "Our own script averages the atoms' charges, and gives any maximum of the density on a bond between two like atoms of a non-metal or metalloid to those atoms.", "The values leave out spin–orbit coupling.", "The remaining notes are on the crystal's structure and ground state.", "The magnetic orders were compared without spin–orbit coupling, which is strong on Pt, and can change which is lowest.", "r²SCAN can choose the wrong magnetic order, or give one to a crystal that really has none."], "caution": "The crystal's structure or ground state is in some doubt; see the notes after the results.", "structure": {"cell": {"a": 4.193, "b": 5.818, "c": 7.116, "beta": 103.83}, "sites": [["Pt", "1a", 0, 0, 0], ["Ac", "1c", 0, 0, 0.5], ["Ac", "2n", 0.3833, 0.5, 0.2201], ["O", "2l", 0.5, 0.2538, 0.5], ["O", "4o", 0.1346, 0.2448, 0.8399]], "relaxed_in": "r²SCAN", "starting_structure": "a guess, made by putting other elements into another crystal's structure, and relaxing or resizing it with learned potentials"}, "values": {"mean_charges_e": {"Pt": 1.04, "Ac": 2.25, "O": -1.3}, "charges_of_unlike_sites_e": {"Ac1": 2.29, "Ac2": 2.23, "O1": -1.45, "O2": -1.22}, "mean_basin_volumes_Å3": {"Pt": 19.9, "Ac": 21.3, "O": 14.1}}, "ground_state": {"method": "r²SCAN", "program": "our DFT code", "energy_above_hull_meV_per_atom": 0, "magnetic_order": "antiferromagnetic"}, "notes_on_the_results": {"notes": ["The remaining notes are on the crystal's structure and ground state.", "Without a U, the gap in r²SCAN of a compound with moments on an open d shell can be several times too narrow."]}, "run_times": {"this_property": ["Our DFT code, r²SCAN single point with Bader charges (20 atoms, 112 k-points, spin-polarised): 86 s on 16 vCPUs (Intel Xeon)."]}}